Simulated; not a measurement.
{"formula": "La3Ga2", "space_group": "C2/c", "property": "plasma frequency and Fermi velocity", "method": {"name": "r²SCAN", "program": "The DFT code and BoltzTraP2 26.3.1", "known_error": "In our tests on 28 metals, its plasma frequencies missed the measured ones by 13% in the median and were mostly too high, most of all in the magnets Fe and FeSn, at 1.7 and 2.6 times the measured."}, "notes": ["BoltzTraP2 interpolated the bands from 604 irreducible k-points. The sums over the Fermi surface are at 300 K, without spin–orbit coupling. The plasma frequency is Drude's, unscreened. All electrons are taken to have one mean free path λ, which isn't calculated. Correlations that make electrons heavier are left out.", "These are the figures of the magnetic order that is given, and can change much with that order."], "caution": "The crystal's structure or ground state is in some doubt; see the notes after the results.", "structure": {"cell": {"a": 8.347, "b": 8.468, "c": 8.462, "beta": 109.23}, "sites": [["La", "4e", 0, 0.1651, 0.25], ["La", "8f", 0.2041, 0.4554, 0.9865], ["Ga", "8f", 0.0982, 0.2121, 0.6554]], "relaxed_in": "r²SCAN", "starting_structure": "a guess, made by putting other elements into another crystal's structure, and relaxing or resizing it with learned potentials"}, "values": {"plasma_frequency_eV": 1.98, "rms_fermi_velocity_1e5_m_per_s": 2.81, "resistivity_times_mean_free_path_1e-16_ohm_m2": 37.9, "lowest_plasma_frequency_eV": 1.53, "highest_plasma_frequency_eV": 2.47, "resistivity_times_mean_free_path_along_best_axis_1e-16_ohm_m2": 26.1, "resistivity_times_mean_free_path_along_worst_axis_1e-16_ohm_m2": 60.0, "spin_polarisation_of_current_percent": 3}, "ground_state": {"method": "r²SCAN", "program": "dft", "energy_above_hull_meV_per_atom": 1, "magnetic_order": "ferromagnetic", "kind_of_order_is_decided_in_this_method": false}, "notes_on_the_results": {"notes": ["The plasma frequency is 2.47 eV at 2° from [10−1], 1.84 along b and 1.53 at 2° from [101], with a root mean square of 1.98.", "The resistivity times λ is 26.1 × 10⁻¹⁶ Ω m² at 2° from [10−1], 41.4 along b and 60.0 along [101], with a harmonic mean of 37.9.", "The mean plasma frequency is 1.42 eV for the majority spin and 1.38 eV for the minority spin, which add in squares. In these sums the two spins have 0.27 and 0.27 states per eV and atom, with root-mean-square velocities of 2.87 and 2.76 × 10⁵ m/s. With one relaxation time, the current's spin polarisation is 3%, in favour of the majority spin.", "The remaining notes are on the crystal's structure and ground state.", "Learned potentials relaxed some other structures of this formula and put them higher, and DFT didn't calculate them, so one may still be lower.", "The magnetic order is undecided, since a rougher run with opposed spins, which are slight within the atomic spheres, ended near or below parallel spins and wasn't followed up. DFT often gives a metal weak moments that the real one lacks, so this one's may not be real."]}, "run_times": {"this_property": ["r²SCAN single point with band energies, 5 runs (10 atoms, 300 k-points, spin-polarised): from 38 s (bands at 86 k-points) to 87 s (bands at 604 k-points) on 16 vCPUs (AMD EPYC), summing to 5.8 min.", "BoltzTraP2, band interpolation and Boltzmann transport, 3 runs (10 atoms, 14 bands): from 4 s (86 irreducible k-points) to 7 s (604 irreducible k-points) on 4 vCPUs (AMD EPYC), summing to 15 s.", "Together these used 93 vCPU-minutes."]}}